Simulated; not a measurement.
{"material": "I4₁md NbAs(001) on P-3m1 BaMg₂Bi₂(0001)", "family": "metals on semiconductors and insulators", "design": {"substrate": "BaMg2Bi2", "film": "NbAs", "fit": 1}, "method": "One abrupt interface between two stoichiometric slabs in vacuum, at 0 K, with the film strained to the substrate. The bulk runs that line the slabs up are on that build too, but HSE06's edges are from an earlier one, and keep the places that they have there against the middle of r²SCAN+rVV10's gap. Indices are on the axes of each space group's standard setting. Each crystal was relaxed beforehand in r²SCAN+rVV10 in VASP. The learned potential PET-MAD ranked its faces and endings, and with D3 chose the arrangement, and but for magnetic metals and some other magnets set the film's thinning and inner displacements and each slab's far face, which DFT holds as they are. On earlier builds of our DFT code (PAW, 480 eV, dipole correction), r²SCAN+rVV10 first relaxed up to 6 Å on each side of the interface, and the same atoms of each slab alone, for up to three pairs of endings. The reported pair is the one that then had the highest work of separation less the cost of its two cuts, which is the potential's. The (001) of NbAs is cut with its metal outermost. Wherever its bare slab's outer plane isn't yet wholly of As, the method starts that slab again with its outer bilayer slid and turned over, so that each Nb lies over an atom of As in the next bilayer, and each As over one of Nb. The film is then joined to the substrate again. PET-MAD, with D3, tries 48 placings of the two relaxed slabs as rigid bodies, and r²SCAN+rVV10 relaxes the best. That cell ends 0.52 J/m² below the first, so it's reported, and its positions from the learned potential are that placing's. In the reported joined cell, NbAs's outer plane is wholly of As. The other bare slab is the search's own, and may not be its lowest. Band edges are those of the unstrained bulk crystals in HSE06, plus any spin–orbit shift, lined up by the atoms' potentials in each slab's middle, and followed to the interface along any field there. The spin–orbit shifts of BaMg₂Bi₂ are HSE06's own, on that build. They're how far the whole zone's edges move, against the mean potential, when the coupling is turned on.", "check_against_measurements": {"summary": "The barriers were compared with published measurements on 249 pairs, whatever face was measured and with a pair's two barriers related by its measured gap, and were 0.45 eV off for electrons and 0.53 for holes (root mean square), with the largest misses on wide gaps. Their differences between two substrates under one metal beat predicting none, though for electrons only narrowly without the gaps of over 5 eV, but those between two metals on one substrate didn't: they were 0.44 eV off against 0.38, though 70% of those measured at 0.2 eV or more had the right sign. The works were compared with those of 62 pairs, mostly from liquid drops on ceramics or glass and then raised by 28% (the median by which the solid metals' calculated surface energies exceed their liquids' measured surface tensions), and were 0.76 J/m² too high on average, most of all on nitrides, SiC and diamond, and their differences were worse than predicting none (1.04 against 0.54 J/m²). The dipole is unchecked. Where two metals' barriers were calculated to differ by 0.65 eV or more, the measured difference was typically a third of that, so a ranking of metals is the calculation's, and may not hold in real contacts. The 25 electron barriers that were calculated at 0.6 eV or less, with 1.5 eV or more for holes, were 0.5 eV too low on average. About a fifth of the library was added after this comparison: most of its magnets, ordered alloys and semimetals, every crystal of over 24 atoms, and those with Pr, Nd or a noble gas. Eleven electron barriers with those metals, seven of them Cr's, were then 0.77 eV off, or 0.43 without Cr on BN, which was 2.2 eV too low. Three more were stopped unfinished.", "properties": {"electron barrier": {"bar": "missed, with an error in a change of substrate of 0.63 eV, against a bar of 0.40 and 1.31 for predicting no change", "least_change_taken_as_resolved": "0.65 eV"}, "hole barrier": {"bar": "missed, with an error in a change of substrate of 0.80 eV, against a bar of 0.40 and 1.71 for predicting no change", "least_change_taken_as_resolved": "0.8 eV"}}, "failed": {"a barrier's change between two metals on one substrate": "an error of 0.44 eV, against a bar of 0.40 and 0.38 for predicting no change", "work of separation": "an error in a change of 1.04 J/m², against a bar of 0.45 and 0.54 for predicting no change"}}, "known_limit": "Against measurements of liquid metals on crystals with a gap, this method's works of separation did worse than predicting no change. They are those of ideal, clean faces, and can be many times the measured ones, above all on diamond, SiC and nitrides.", "warnings": ["Nothing tests how far the two crystals would react in time, or whether this interface could be grown. Other faces, endings or oxygen contents can give very different values."], "caution": "Some of these results are doubtful; see the notes after them.", "substrate": {"formula": "BaMg2Bi2", "space_group": "P-3m1", "lattice_lengths_A": [4.86, 4.86, 8.248], "face": "(0001)", "cells_in_the_ending": 1, "outer_planes_before_relaxing": "Mg, Bi at 0.9 Å", "on_the_relaxed_bare_face": "each element's outermost atom lies at a depth of 0.0 Å for Mg, 0.6 Å for Bi and 2.9 Å for Ba", "hse06_gap_eV": 0.49, "r2scan_rvv10_gap_without_spin_orbit_coupling_eV": 1.05, "spin_orbit_coupling_included": true, "bare_ionisation_energy_eV": 3.51, "bare_electron_affinity_eV": 3.02}, "film": {"formula": "NbAs", "space_group": "I4_1md", "lattice_lengths_A": [3.454, 3.454, 11.718], "face": "(001)", "cells_in_the_ending": 1, "outer_planes_before_relaxing": "Nb, As at 1.0 Å, Nb at 2.9 Å", "on_the_relaxed_bare_face": "each element's outermost atom lies at a depth of 0.0 Å for As and 1.0 Å for Nb", "note": "The lattice lengths are the unstrained crystal's, and the bare levels the strained film's.", "bare_work_function_eV": 4.5}, "fit": "5 cells of NbAs(001) on 3 of BaMg₂Bi₂(0001), with [1-10] along [11-20], in 61.4 Å² and 85 atoms; the film is strained by +3.4% and −0.5% in the plane and −1.2% along its normal", "values": {"electron_barrier_eV": null, "hole_barrier_eV": null, "work_of_separation_J_per_m2": 0.62, "shortest_distance_across_A": 2.69, "interface_dipole_eV": null}, "standard_errors": {"electron_barrier_eV": null, "hole_barrier_eV": null, "interface_dipole_eV": null}, "definitions": {"electron_barrier_eV": "The substrate's conduction edge less the Fermi level.", "hole_barrier_eV": "The Fermi level less the substrate's valence edge.", "work_of_separation_J_per_m2": "The energy to part the interface into two relaxed slabs, with the film still strained.", "shortest_distance_across_A": "The shortest distance between an atom of the substrate and one of the film.", "interface_dipole_eV": "How far joining raises the film's levels against the substrate's, from where a common vacuum level puts them.", "standard_errors": "Rough allowances for a field in a slab, charge in r²SCAN's bands or a semimetal's gap on the k-mesh. They aren't statistical, and leave out the method's own error."}, "search": ["the learned potential PET-MAD, with D3's dispersion, relaxed 32 placings, and has a work of separation of 1.97 J/m² for the first joined cell, against its own bare slabs", "BaMg₂Bi₂ ends, before relaxing and in one cell of its face, in Mg, Bi at 0.9 Å", "NbAs ends, before relaxing and in one cell of its face, in Nb, As at 1.0 Å, Nb at 2.9 Å"], "other_endings": [], "bonding": "shortest distance across 2.69 Å (As–Mg, the film's atom first); contacts within 1.17 times their covalent radii and 0.7 Å of both atoms' shortest: As–Mg 3.3 per nm² at 2.69–2.71 Å, Nb–Mg 1.6 per nm² at 3.27 Å", "structure": {"cell_A": [[4.86, 0.0, 0.0], [-2.43, 12.628, 0.0], [0.0, 0.0, 48.0]], "symbols": "Mg Bi Ba Bi Mg Mg Bi Ba Bi Mg Mg Bi Ba Bi Mg Mg Bi Ba Bi Mg Mg Bi Ba Bi Mg Mg Bi Ba Bi Mg Mg Bi Ba Bi Mg Mg Bi Ba Bi Mg Mg Bi Ba Bi Mg As Nb As Nb As Nb As Nb As Nb As Nb As Nb As Nb As Nb As Nb As Nb As Nb As Nb As Nb As Nb As Nb As Nb As Nb As Nb As Nb", "substrate_atoms": 45, "positions_from_the_learned_potential_A": [[2.43, 1.41, 6.8], [-0.0, 2.81, 7.35], [0.0, 0.0, 9.65], [2.43, 1.4, 11.86], [0.0, 2.81, 12.79], [2.43, 1.4, 14.8], [0.0, 2.81, 15.74], [0.0, 0.0, 17.92], [2.43, 1.4, 20.1], [0.0, 2.81, 21.04], [2.43, 1.4, 23.05], [0.0, 2.81, 23.98], [4.86, 0.0, 26.17], [2.43, 1.4, 28.48], [-0.0, 2.81, 29.06], [-0.0, 5.61, 6.8], [2.43, 7.02, 7.35], [2.43, 4.21, 9.65], [0.0, 5.61, 11.86], [2.43, 7.02, 12.79], [0.0, 5.61, 14.8], [2.43, 7.02, 15.74], [2.43, 4.21, 17.92], [0.0, 5.61, 20.1], [2.43, 7.02, 21.04], [0.0, 5.61, 23.05], [2.43, 7.02, 23.98], [2.43, 4.21, 26.17], [-0.0, 5.61, 28.48], [2.43, 7.02, 29.06], [2.43, 9.82, 6.8], [-0.0, 11.23, 7.35], [0.0, 8.42, 9.65], [2.43, 9.82, 11.86], [0.0, 11.22, 12.79], [2.43, 9.82, 14.8], [0.0, 11.22, 15.74], [-0.0, 8.42, 17.92], [2.43, 9.82, 20.1], [0.0, 11.22, 21.04], [2.43, 9.82, 23.05], [0.0, 11.22, 23.98], [-0.0, 8.42, 26.17], [2.43, 9.82, 28.48], [-0.0, 11.22, 29.06], [2.44, 7.85, 41.2], [0.01, 7.85, 40.28], [-1.21, 9.11, 38.3], [-1.21, 6.58, 37.34], [0.01, 7.84, 35.42], [2.44, 7.84, 34.49], [2.43, 7.84, 31.71], [2.43, 10.37, 32.7], [2.44, 2.8, 41.2], [0.01, 2.8, 40.28], [3.65, 4.06, 38.3], [3.65, 1.53, 37.34], [0.01, 2.79, 35.42], [2.44, 2.79, 34.49], [0.0, 10.37, 31.71], [0.0, 7.84, 32.7], [0.01, 5.32, 41.2], [2.44, 5.32, 40.28], [1.22, 6.58, 38.3], [1.22, 4.06, 37.34], [2.44, 5.32, 35.42], [0.01, 5.32, 34.49], [0.0, 0.27, 31.71], [2.43, 5.32, 32.7], [0.01, 10.37, 41.2], [2.44, 10.37, 40.28], [1.22, 11.63, 38.3], [1.22, 9.11, 37.34], [2.44, 10.37, 35.42], [0.01, 10.37, 34.49], [0.0, 5.32, 31.71], [0.0, 2.79, 32.7], [0.01, 0.27, 41.2], [2.44, 0.27, 40.28], [1.22, 1.53, 38.3], [-1.21, 11.63, 37.34], [2.44, 0.27, 35.42], [0.01, 0.27, 34.49], [2.43, 2.79, 31.71], [2.43, 0.27, 32.7]], "relaxed_positions_A": [[2.43, 1.41, 6.8], [-0.0, 2.81, 7.35], [0.0, 0.0, 9.65], [2.43, 1.4, 11.86], [0.0, 2.81, 12.79], [2.43, 1.4, 14.8], [0.0, 2.81, 15.74], [0.0, 0.0, 17.92], [2.43, 1.4, 20.1], [0.0, 2.81, 21.04], [2.43, 1.4, 23.05], [0.0, 2.81, 23.98], [4.85, 0.01, 26.19], [2.42, 1.38, 28.47], [-0.02, 2.79, 29.41], [-0.0, 5.61, 6.8], [2.43, 7.02, 7.35], [2.43, 4.21, 9.65], [0.0, 5.61, 11.86], [2.43, 7.02, 12.79], [0.0, 5.61, 14.8], [2.43, 7.02, 15.74], [2.43, 4.21, 17.92], [0.0, 5.61, 20.1], [2.43, 7.02, 21.04], [0.0, 5.61, 23.05], [2.43, 7.02, 23.98], [2.43, 4.18, 26.18], [-0.0, 5.58, 28.34], [2.43, 7.01, 29.11], [2.43, 9.82, 6.8], [-0.0, 11.23, 7.35], [0.0, 8.42, 9.65], [2.43, 9.82, 11.86], [0.0, 11.22, 12.79], [2.43, 9.82, 14.8], [0.0, 11.22, 15.74], [0.0, 8.42, 17.92], [2.43, 9.82, 20.1], [0.0, 11.22, 21.04], [2.43, 9.82, 23.05], [0.0, 11.22, 23.98], [-0.0, 8.43, 26.17], [2.43, 9.85, 28.45], [-0.0, 11.22, 29.18], [2.44, 7.86, 41.17], [0.01, 7.86, 40.25], [-1.21, 9.12, 38.27], [-1.21, 6.6, 37.31], [-0.0, 7.87, 35.4], [2.43, 7.87, 34.47], [2.43, 7.82, 31.69], [2.43, 10.4, 32.6], [2.44, 2.81, 41.17], [0.01, 2.81, 40.25], [3.65, 4.07, 38.27], [3.65, 1.54, 37.31], [0.01, 2.79, 35.39], [2.44, 2.8, 34.46], [0.0, 10.35, 31.72], [0.0, 7.81, 32.68], [0.01, 5.34, 41.17], [2.44, 5.34, 40.25], [1.22, 6.6, 38.27], [1.22, 4.07, 37.31], [2.43, 5.34, 35.41], [0.01, 5.34, 34.51], [0.01, 0.34, 31.64], [2.44, 5.3, 32.7], [0.01, 10.39, 41.17], [2.44, 10.39, 40.25], [1.22, 11.65, 38.27], [1.22, 9.12, 37.31], [2.44, 10.39, 35.38], [0.01, 10.39, 34.46], [0.01, 5.31, 31.7], [0.01, 2.83, 32.68], [0.01, 0.29, 41.17], [2.44, 0.28, 40.25], [1.22, 1.55, 38.27], [-1.21, 11.65, 37.31], [2.44, 0.28, 35.38], [0.0, 0.26, 34.45], [2.44, 2.85, 31.63], [2.44, 0.32, 32.61]], "largest_force_eV_per_A": 0.04}, "notes_on_the_results": {"warnings": ["The Fermi level has reached r²SCAN's own valence band, whose carriers hold it back, so the barriers are less sure. The edges are read just behind the relaxed atoms.", "The joined cell has rearranged, moving an atom of Nb in NbAs by 2.1 Å, and another search could end elsewhere.", "Alone, the slab of NbAs has rearranged, moving an atom of Nb by 2.1 Å, much as in the joined cell. Its bare levels are that slab's, and the work is measured against it.", "The new slab is one more start, and not a search of the face's reconstructions, and the second joined cell is one more placing. A lower joined cell would have a higher work, and could have another line-up and dipole. The comparison with measurements had each search's own bare slabs and joined cell, so it doesn't test a work that is found this way.", "The comparison with measurements had no search of the whole zone, and took every spin–orbit shift from r²SCAN, so it doesn't test how the edges of BaMg₂Bi₂ are found here."], "why_null": "Values of electron_barrier_eV, hole_barrier_eV and interface_dipole_eV that aren't known to be sound are left out."}, "run_times": ["structure search with the learned potential PET-MAD and D3 (85 atoms): 83 s on 16 vCPUs (AMD EPYC).", "r²SCAN+rVV10 potentials and edges of a bulk crystal in our DFT code (5 atoms): 4 s on 16 vCPUs (AMD EPYC).", "HSE06 band edges of a bulk crystal in our DFT code (5 atoms): 9 s on 16 vCPUs (AMD EPYC).", "r²SCAN+rVV10 relaxation of a slab in our DFT code, 3 runs (40 to 85 atoms): 42 to 413 s each on 16 vCPUs (AMD EPYC, Intel Xeon).", "r²SCAN+rVV10 single point of a slab in our DFT code, 3 runs (40 to 85 atoms): 19 to 244 s each on 16 vCPUs (AMD EPYC).", "r²SCAN+rVV10 single point of a slab in our DFT code, 2 runs (85 atoms): 161 to 298 s each on 16 vCPUs (AMD EPYC, Intel Xeon).", "r²SCAN+rVV10 single point of a slab in our DFT code, 3 runs (40 to 45 atoms): 54 to 129 s each on 8 vCPUs (AMD EPYC, Intel Xeon).", "potentials and band edges of a bulk crystal in our DFT code, in r²SCAN+rVV10 (5 atoms): 8 s on 16 vCPUs (Intel Xeon).", "r²SCAN+rVV10 relaxation of a slab in our DFT code (40 atoms): 89 s on 8 vCPUs (Intel Xeon).", "search of a film's placings with the learned potential PET-MAD and D3 (85 atoms): 43 s on 16 vCPUs (Intel Xeon).", "r²SCAN+rVV10 relaxation of a slab in our DFT code (85 atoms): 165 s on 16 vCPUs (AMD EPYC).", "HSE06 band edges of BaMg₂Bi₂, at listed points and over the zone, in our DFT code (5 atoms): 14 s on 16 vCPUs (Intel Xeon).", "HSE06 band edges of BaMg₂Bi₂ over the zone, without and with spin–orbit coupling, each started from r²SCAN, in our DFT code (5 atoms): 392 s on 16 vCPUs (Intel Xeon)."]}